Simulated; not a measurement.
{"material": "amorphous Si₄₇La₃₃Sr₂₀ oxide", "family": "silicate, aluminate and oxynitride glasses", "design": {"Al": 0, "Mg": 0, "Sr": 20, "La": 33, "Y": 0, "Sc": 0, "Ta": 0, "Ti": 0, "nitrogen": 0}, "nominal_atomic_percent": {"Si": 17.84, "La": 12.52, "Sr": 7.59, "O": 62.05}, "method": "One small cell of this glass, which a learned potential quenched from the melt. r²SCAN in the DFT code relaxed the atoms without spin, in a cell whose volume the potential had set, and HSE06 was run on the result. A gap lies between a cell's highest filled and lowest empty levels at Γ, so tail and defect states count. The formation energy is from the elements' crystals and O₂ and N₂ molecules, with no correction. The quench is many orders of magnitude faster than any real melt's, and the glass has no hydrogen or pores, so a deposited film may be denser or lighter. This composition may crystallise or unmix when it is really melted.", "check_against_measurements": "None of these values has been checked against measurements.", "atoms_in_the_cell": {"La": 10, "O": 49, "Si": 14, "Sr": 6}, "shows_crystalline_order": false, "formation_energy_ev_per_atom": -3.317, "r2scan_gap_ev": 4.323, "hse06_gap_ev": 5.357, "relaxation": {"converged": true, "steps": 6, "energy_change_ev": -0.11, "largest_force_left_ev_per_angstrom": 0.035}, "structure_from_the_learned_potential": {"cubic_cell_side_angstrom": 10.598, "positions_angstrom": {"La": [[6.489, 9.878, 5.552], [9.946, 9.88, 7.021], [10.512, 2.25, 2.105], [10.339, 6.349, 3.067], [4.128, 0.76, 8.559], [6.176, 7.149, 1.024], [9.532, 8.41, 10.43], [2.043, 7.585, 8.097], [0.432, 3.675, 8.309], [6.487, 3.314, 2.448]], "O": [[9.787, 9.158, 4.818], [7.79, 8.528, 6.929], [6.878, 4.74, 0.39], [5.551, 2.275, 8.866], [10.327, 7.807, 8.156], [3.838, 0.555, 2.661], [8.87, 4.013, 1.96], [4.71, 1.407, 6.082], [0.43, 0.48, 0.286], [8.455, 3.415, 7.277], [7.471, 1.411, 1.176], [8.158, 0.919, 6.235], [9.392, 2.923, 4.856], [8.437, 6.144, 4.475], [8.852, 6.407, 0.92], [0.768, 4.165, 3.793], [6.133, 5.663, 3.098], [7.161, 7.602, 9.395], [1.635, 7.607, 10.499], [7.577, 9.229, 1.148], [4.131, 9.186, 4.253], [1.187, 5.423, 1.38], [8.857, 0.204, 2.93], [4.667, 4.175, 6.444], [4.58, 2.878, 1.209], [0.069, 5.003, 6.266], [9.307, 4.114, 9.938], [3.699, 5.961, 0.666], [10.304, 8.67, 2.21], [4.476, 3.096, 4.067], [8.268, 9.954, 8.981], [3.421, 0.611, 0.226], [1.623, 10.094, 8.617], [6.638, 8.093, 4.007], [6.782, 2.903, 5.196], [1.999, 2.104, 9.158], [2.094, 7.516, 3.458], [6.252, 10.552, 3.053], [4.254, 6.38, 7.744], [0.772, 0.231, 3.357], [5.733, 9.61, 8.004], [1.159, 2.656, 6.039], [2.306, 8.613, 5.988], [1.972, 5.3, 9.345], [6.241, 6.145, 5.812], [2.186, 2.387, 2.057], [3.766, 6.502, 5.125], [10.275, 1.304, 8.496], [4.62, 8.791, 1.65]], "Si": [[7.541, 0.007, 1.952], [7.142, 8.896, 8.413], [3.505, 1.685, 1.42], [2.111, 6.055, 0.219], [4.71, 5.834, 6.321], [10.112, 9.796, 3.39], [3.002, 7.949, 4.7], [0.229, 3.729, 5.257], [8.524, 4.829, 0.564], [5.142, 2.88, 5.518], [0.986, 0.819, 9.379], [4.778, 9.817, 2.842], [6.872, 6.529, 4.29], [8.223, 2.53, 5.966]], "Sr": [[7.873, 1.888, 9.274], [4.546, 4.328, 9.52], [3.095, 4.834, 2.924], [2.078, 9.393, 1.459], [8.577, 6.129, 7.0], [2.57, 1.202, 4.685]]}}, "structure_relaxed_by_dft": {"cubic_cell_side_angstrom": 10.598, "positions_angstrom": {"La": [[6.491, 9.86, 5.566], [9.947, 9.89, 7.035], [10.506, 2.2, 2.087], [10.347, 6.311, 3.058], [4.116, 0.793, 8.55], [6.187, 7.185, 1.067], [9.569, 8.409, 10.424], [2.012, 7.569, 8.099], [0.42, 3.657, 8.312], [6.505, 3.311, 2.478]], "O": [[9.823, 9.099, 4.836], [7.769, 8.515, 6.927], [6.886, 4.74, 0.406], [5.513, 2.307, 8.893], [10.299, 7.761, 8.151], [3.849, 0.58, 2.669], [8.878, 4.025, 1.984], [4.699, 1.444, 6.086], [0.398, 0.484, 0.29], [8.44, 3.415, 7.279], [7.52, 1.405, 1.218], [8.122, 0.925, 6.221], [9.377, 2.912, 4.853], [8.426, 6.121, 4.437], [8.862, 6.402, 0.915], [0.803, 4.103, 3.793], [6.118, 5.66, 3.09], [7.129, 7.613, 9.408], [1.599, 7.618, 10.503], [7.583, 9.226, 1.159], [4.146, 9.212, 4.265], [1.217, 5.424, 1.381], [8.869, 0.16, 2.966], [4.663, 4.193, 6.417], [4.585, 2.91, 1.224], [0.071, 4.974, 6.236], [9.328, 4.099, 9.977], [3.713, 6.02, 0.642], [10.317, 8.641, 2.223], [4.472, 3.1, 4.053], [8.302, 9.924, 8.984], [3.455, 0.628, 0.217], [1.49, 10.055, 8.622], [6.643, 8.079, 3.965], [6.772, 2.931, 5.182], [1.958, 2.068, 9.144], [2.114, 7.536, 3.446], [6.254, 10.561, 3.071], [4.275, 6.393, 7.737], [0.772, 0.204, 3.366], [5.763, 9.656, 8.018], [1.116, 2.601, 6.055], [2.316, 8.611, 5.99], [1.971, 5.33, 9.337], [6.248, 6.162, 5.801], [2.181, 2.369, 2.013], [3.78, 6.52, 5.117], [10.219, 1.32, 8.498], [4.614, 8.82, 1.662]], "Si": [[7.558, 10.588, 1.984], [7.146, 8.896, 8.421], [3.529, 1.696, 1.408], [2.118, 6.075, 0.211], [4.719, 5.851, 6.313], [10.125, 9.749, 3.414], [3.013, 7.963, 4.697], [0.229, 3.688, 5.249], [8.53, 4.82, 0.582], [5.137, 2.897, 5.503], [0.921, 0.81, 9.37], [4.777, 9.842, 2.849], [6.869, 6.519, 4.273], [8.205, 2.535, 5.962]], "Sr": [[7.843, 1.875, 9.274], [4.638, 4.414, 9.513], [3.126, 4.83, 2.883], [2.076, 9.41, 1.461], [8.604, 6.122, 6.968], [2.576, 1.26, 4.664]]}}, "run_times": ["a learned potential's quench at 7 K/ps in LAMMPS, 4 melts to a run, 4 runs (398 to 401 atoms): 2,391 to 3,772 s each on 4 vCPUs (AMD EPYC, Intel Xeon).", "a learned potential's quench of 6 small cells in LAMMPS (79 atoms): 238 s on 4 vCPUs (AMD EPYC).", "r²SCAN relaxation, 6 runs (79 to 82 atoms): 37 to 102 s each on 16 vCPUs (AMD EPYC, Intel Xeon).", "r²SCAN single point, 6 runs (79 to 82 atoms): 9 to 12 s each on 16 vCPUs (AMD EPYC, Intel Xeon).", "HSE06 single point, 6 runs (79 to 82 atoms): 14 to 31 s each on 16 vCPUs (AMD EPYC, Intel Xeon)."]}